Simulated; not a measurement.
{"formula": "Sr2MgIn3", "space_group": "Cm", "property": "Bader charges", "method": {"name": "r²SCAN, with Bader's analysis of the density", "program": "our DFT code", "known_error": "In our tests on over 100 crystals, our DFT code's and VASP's mean charges of an element differed by 0.01 e in the median, and by about 0.3 e at most, in perchlorates, where our DFT code's match a calculation with all the electrons."}, "notes": ["Sites are numbered by element in the order of the structure's list, and are given only where an element's atoms differ by 0.05 e or more.", "A Bader charge is not an oxidation state: in a salt it's usually smaller, and in an alloy it also counts how the atoms share the space.", "Our own script averages the atoms' charges, and gives any maximum of the density on a bond between two like atoms of a non-metal or metalloid to those atoms.", "Electrons between the atoms, as in an electride, count as an atom's unless the density has a maximum there."], "caution": "The crystal's structure or ground state is in some doubt; see the notes after the results.", "values": {"mean_charges_e": {"Sr": 1.32, "Mg": 1.18, "In": -1.27}, "charges_of_unlike_sites_e": {"In1": -1.06, "In2": -1.07, "In3": -1.68}, "mean_basin_volumes_Å3": {"Sr": 22.2, "Mg": 11.8, "In": 41.5}}, "structure": {"cell": {"a": 11.841, "b": 5.043, "c": 8.198, "beta": 132.47}, "sites": [["Sr", "2a", 0, 0, 0], ["Sr", "2a", 0.089, 0, 0.594], ["Mg", "2a", 0.3773, 0, 0.1987], ["In", "2a", 0.3856, 0, 0.5851], ["In", "2a", 0.7034, 0, 0.3964], ["In", "2a", 0.7086, 0, 0.0107]], "relaxed_in": "r²SCAN", "starting_structure": "a guess, made by putting other elements into another crystal's structure, and relaxing or resizing it with learned potentials"}, "ground_state": {"method": "r²SCAN", "program": "our DFT code", "energy_above_hull_meV_per_atom": 7, "magnetic_order": "none"}, "notes_on_the_results": {"notes": ["The remaining notes are on the crystal's structure and ground state.", "Learned potentials relaxed some other structures of this formula and put them higher, and DFT didn't calculate them, so one may still be lower."]}, "run_times": {"this_property": ["Our DFT code, r²SCAN single point with Bader charges (6 atoms, 500 k-points): 44 s on 4 vCPUs (AMD EPYC)."]}}